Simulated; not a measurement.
{"reaction": "SiH2I2 + SiH2Cl2 → SiH2ISiHCl2 + HI", "what": "Silylation in the gas: the SiHCl2 of SiH2Cl2 takes the place of I on Si, and that leaves with its H.", "about": "One reaction of two uncharged molecules in the gas. The first is a precursor for atomic layer or chemical vapour deposition, a fragment of one or the product of its earlier exchanges, and the other a co-reactant, etchant, by-product or radical that it may meet. Such reactions run where doses overlap, and are only analogues of those on a surface. The reaction was listed by rule, so the same pair may react faster in another way, and its molecules may never have been made. Each is taken as a monomer, though some, such as BH3 and many of Al's, dimerise. Formulas show which atoms are joined, and no multiple bonds.", "method": {"program": "PySCF 2.15.1, in Gaussian basis sets with density fitting. Elements beyond Kr have scalar-relativistic core potentials, and lighter ones no relativity.", "search": "The learned potential OrbMol-v2 searched each molecule's shapes, conformers and spins. It sought the path from random guesses with the bonds half made, and by drawing the free molecules together, and followed each saddle down on both sides. Isomers of one complex are taken to interconvert freely.", "structures": "The lowest few forms of each molecule and the lowest path's saddles were relaxed in ωB97X-D3(BJ), in def2-TZVP with def2-SVP on C and H. So were that path's intermediates, and the reactants' complex and the deepest one where the potential binds them by over 34 kJ/mol, in one whole spin. That functional also gave the harmonic vibrations (by finite differences), the dipoles, the Mayer bond orders and the Hirshfeld charges, whose free atoms are spherical, spin-restricted Hartree–Fock ones.", "energies": "Single points on those structures in def2-TZVPD, with no counterpoise correction. ωB97M-V is the main method, and each molecule has the spin that is lowest in it. Open shells are unrestricted, and so is a singlet saddle, pair's complex or molecule with a partly filled d shell, where ωB97X-D3(BJ) finds that lower. Those states were tested for stability only in that functional, from which the others start. The d⁰ molecules of Cr, Ru and Os were tested too, unless a doubt says otherwise, but are taken as open shells only where all four functionals prefer that by 8 kJ/mol or more, since exact exchange favours it. Other singlet molecules are restricted and untested. r²SCAN has no exact exchange, and usually puts barriers too low. Spin–orbit coupling is left out, but for the levels of free O, OH and halogen atoms, which are from separate first-order PBE0 runs in our DFT code.", "CCSD(T)": "On restricted Hartree–Fock orbitals with a frozen core, in def2-TZVPP, plus MP2's change on going to def2-QZVPP. It isn't extrapolated to a complete basis. Transition metals' outer s and p shells, and the d shells of Ga to Br and In to I, are correlated in these valence bases with no counterpoise correction, which overbinds their saddles and complexes (by up to 26 kJ/mol, or 39%, in a few tests in MP2).", "thermal_terms": "Ideal gases at 1 bar, of rigid rotors with unscaled harmonic vibrations, each in one conformer. The entropy of modes under about 100 cm⁻¹ is damped by Grimme's formula. All the methods share these terms.", "rates": "Transition-state theory from the free reactants over each saddle, with Eckart's tunnelling. That is in series with their meeting, as hard spheres 5 Å across, and with the products' parting, by detailed balance with such a meeting (or for a single product, with its falling apart at kT/h). They're forward rates, in the limit of high pressure, with any complex in a steady state. An error of 10 kJ/mol changes one eightfold at 300 °C. The shared entropies' error can be tenfold too, and isn't in the spread."}, "known_errors": ["Against measurements on small molecules, ωB97M-V missed three of our five marks. Its reaction enthalpies are off by 7 kJ/mol on average (8%) in 27 cases with no transition metal, which passed, and by 20 (24%) in 14 with one, which missed. Its 16 rates of abstraction are off threefold on average, which passed. Its 12 other rates are off twentyfold, and their changes between like cases by 106%, which missed. The worst are its only two of transition metals: Ti(NMe2)4 with NH3 is ten million times too slow, for no known reason, and Fe(CO)4 with H2, which changes spin, 20,000 times too fast. Its 20 activation energies are off by 7 kJ/mol (42%), which missed. In that order CCSD(T), which lacks that Ti case, is off by 6%, 16%, elevenfold, eightfold and 21%. Four more cases have no calculated rate. Nearly all the rates are of silanes and germanes, and none is of Mo, W, Ru, Rh or Ir, nor of an exchange between centres, a silylation, an addition to an oxo or a transfer of O.", "In 47 random cases with a rate, most of them small, a separate search from other random starts gave one over ten times higher in 1 (2%), by 300,000 times, and over ten times lower in 2.", "DFT refines only the potential's lowest saddle for a stage, unless that fails. "], "molecules": {"SiH2I2": {"spin": "singlet", "reacting_bonds": ["Si–I 2.41 Å, order 1.18"], "charges_e": ["Si +0.24"], "dipole_D": 0.84, "symmetry_number": 2}, "SiH2Cl2": {"spin": "singlet", "reacting_bonds": ["H–Si 1.47 Å, order 0.94"], "dipole_D": 1.23, "symmetry_number": 2}, "SiH2ISiHCl2": {"spin": "singlet", "reacting_bonds": ["Si–Si 2.32 Å, order 0.92"], "charges_e": ["Si +0.19"], "dipole_D": 1.06, "symmetry_number": 1}, "HI": {"spin": "singlet", "reacting_bonds": ["H–I 1.61 Å, order 0.99"], "dipole_D": 0.51, "symmetry_number": 1}}, "reaction_enthalpy_at_298_K_kJ_mol": {"ωB97M-V": 77.1, "PW6B95-D3(BJ)": 73.9, "PBE0-D3(BJ)": 68.4, "r²SCAN-D4": 73.3, "CCSD(T)": 75.9, "range": "8.7 kJ/mol, 12% of their mean size", "signs": "agree"}, "of_which_zero_point_kJ_mol": -8.4, "reaction_entropy_at_298_K_J_mol_K": -4.9, "ωB97M-V_reaction_free_energy_at_1_bar_kJ_mol": {"100 °C": 79.5, "200 °C": 80.5, "300 °C": 81.5, "400 °C": 82.4}, "paths": [{"whole_spin": "singlet", "tries": 192, "path": "The lowest found. A lower one may exist.", "stages": [{"saddle_between": "the reactants' complex and the products' complex, by descents in DFT", "imaginary_mode_cm-1": "812i", "enthalpy_over_the_free_reactants_at_298_K_kJ_mol": {"ωB97M-V": 220.3, "PW6B95-D3(BJ)": 196.9, "PBE0-D3(BJ)": 184.6, "r²SCAN-D4": 187.7, "CCSD(T)": 220.0, "range": "35.7 kJ/mol, 18% of their mean size", "signs": "agree"}, "of_which_zero_point_kJ_mol": -4.0, "entropy_at_298_K_J_mol_K": -158.3, "parting": ["Si–I 2.88 Å, order 0.55", "H–Si 1.76 Å, order 0.32"], "forming": ["Si–Si 2.61 Å, order 0.46", "H–I 2.09 Å, order 0.28"], "other_bonds_between_the_two": ["Si–H 1.65 Å, order 0.34"], "charge_on_the_first_reactants_atoms_e": -0.15, "structure_Å": "I 0.00 0.00 0.00; Si 0.55 0.29 -2.41; H -0.05 1.60 -2.68; H 0.15 -1.01 -2.95; I 1.71 0.65 -5.02; Cl 3.12 -1.76 -1.16; Si 3.00 0.23 -1.49; H 2.88 1.06 -0.29; H 2.09 0.49 -2.97; Cl 4.61 0.85 -2.54"}]}], "rates": {"°C": [100, 200, 300, 400], "log10_rate_constant_cm3_per_molecule_and_s": {"ωB97M-V": [-45.4, -38.9, -34.6, -31.5], "PW6B95-D3(BJ)": [-42.2, -36.3, -32.5, -29.7], "PBE0-D3(BJ)": [-40.4, -34.9, -31.3, -28.8], "r²SCAN-D4": [-40.9, -35.3, -31.6, -29.0], "CCSD(T)": [-45.4, -38.9, -34.6, -31.5], "range": [5.0, 4.0, 3.3, 2.7]}, "ωB97M-V_log10_chance_per_collision": [-35.8, -29.4, -25.1, -22.1], "ωB97M-V_limited_at_300_°C_by": "a saddle", "ωB97M-V_tunnelling_factor_at_the_highest_saddle": [1.6, 1.3, 1.2, 1.1]}, "run_times": ["search over shapes, conformers and spins, with the learned potential OrbMol-v2, 4 runs (2 to 8 atoms): 7 to 15 s each on 4 vCPUs (AMD EPYC, Intel Xeon).", "ωB97X-D3(BJ) relaxations and vibrations, and single points in four functionals, in PySCF, 3 runs (2 to 5 atoms): 11 to 118 s each on 4 vCPUs (AMD EPYC).", "ωB97X-D3(BJ) relaxations and vibrations, and single points in four functionals, in PySCF (8 atoms): 301 s on 8 vCPUs (AMD EPYC).", "search for a reaction's path, with the learned potential OrbMol-v2, 2 runs (10 atoms): 215 to 352 s each on 16 vCPUs (AMD EPYC).", "ωB97X-D3(BJ) saddle search and vibrations, and single points in four functionals, in PySCF (10 atoms): 1,984 s on 8 vCPUs (Intel Xeon).", "CCSD(T) in a triple-zeta basis, and MP2 in that and a quadruple-zeta one, in PySCF (10 atoms): 1,606 s on 16 vCPUs (AMD EPYC).", "CCSD(T) in a triple-zeta basis, and MP2 in that and a quadruple-zeta one, in PySCF, 2 runs (5 to 8 atoms): 122 to 677 s each on 8 vCPUs (AMD EPYC).", "CCSD(T) in a triple-zeta basis, and MP2 in that and a quadruple-zeta one, in PySCF, 2 runs (2 to 5 atoms): 5 to 63 s each on 4 vCPUs (AMD EPYC)."]}